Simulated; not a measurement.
{"film": "amorphous In–Ga–Zn oxide (In:Ga:Zn = 2:1:2)", "defect": "an oxygen vacancy", "series": "Oxygen vacancies in amorphous In–Ga–Zn oxide (In:Ga:Zn = 2:1:2), from site to site", "method": "Plane-wave PAW DFT in our DFT code, at the one k-point (¼, ¼, ¼) and at the film's own fixed lattice. r²SCAN found the structures, with the middle of a smooth cutoff at 330 eV in the searches and then at 540 eV. HSE06, DD-PBE0 and HISS are single points at those structures, at 510 eV. DD-PBE0 has 1/ε∞ = 0.265 of exact exchange, by the film's calculated ε∞, and HISS is a double range-separated hybrid. An even number of electrons was relaxed without spin, and then tested for a lower magnetic state in r²SCAN, but in the hybrids only at saddles with a narrow gap. \"HSE06, relaxed\" is no single point, but has each structure converged again in HSE06. At each charge DFT relaxed starting structures about the site, and for a full shell that stayed there a learned potential proposed more. The lowest form at the site was taken, which needn't be the lowest in the cell. Where hops were searched, it then settled, step by step, into any lower minimum that it reaches with its electrons kept, either over less than 0.2 eV or, if that minimum is no hop away, by a way no higher than its lowest hop. Values are for the settled form unless they say otherwise. A vacancy lies at that O site of the perfect film which is left over when all O are matched to those by the least movement, so it can move while trapped electrons stay on some of the same metals. An ionised one often settles at another site, and its main level then includes that move. Annealing, which wasn't done, would let an ionised one find lower sites and the glass close up further about it, and so raise its levels. A hop moves an O or H by over 1.5 Å to another site, or changes what an H is bonded to. It keeps any trapped electrons at every minimum and saddle on its way, and in r²SCAN has a barrier back of at least 0.15 eV. Its barrier is r²SCAN's highest saddle over the start, with no zero-point energy or correction for images. Where it has several, those within 0.1 eV of that one were tested too, and some lower ones, as where its prefactor is large. Its rate adds the waiting time over any of them that lengthens the wait by a quarter or more in some method. An untested one may still be the slowest. A rate is along that one way, and counts no time in any minimum but the start. A hop's end may fall further. A single hop may be undone, so these aren't the activation energies of diffusion. Climbing-image nudged elastic bands (NEBs) ran towards the likeliest neighbouring minima. A saddle was sought at each hump, and any that converged was relaxed down both sides, until saddles, or NEBs with no hump, joined the two ends, or a few rounds had run. The lowest hops found are given, with each sort of end in turn. Rates are from harmonic transition-state theory with quantum modes and no thermal expansion, times Skodje and Truhlar's tunnelling factor for a parabolic barrier. A prefactor is one saddle's rate divided by exp(−barrier/kT), so it includes the zero-point energy, which the barrier leaves out. Every method's rate has r²SCAN's prefactor, in which any other mode within 15 cm⁻¹ of zero counts as 15. The modes are the whole cell's, at the lower cutoff. Structures and charges are r²SCAN's. In, Ga and Zn count as bonded to O within 2.65, 2.35 and 2.5 Å, and to H within 2.45, 2.2 and 2.25. A bond to O is broken or made if it passes that by 0.15 Å on both sides. Coordinates are in Å from the O, the vacant site, the H or the middle of two H.", "film's_making": "The film is modelled by 7 cubic, periodic and stoichiometric cells of 161 atoms, with no surface and no hydrogen of their own. A learned potential cooled each from a melt, at 10 K/ps from 1,900 to 700 K, at no pressure. 1 more of this film's cells was dropped for beginning to crystallise. r²SCAN relaxed the cells to zero pressure, though a cube keeps a shear stress of about 1 GPa, and aged them: it put a vacancy (neutral, and +2) or a proton at each O, or a hydride beside each metal atom, relaxed, undid that and relaxed again, and kept any form that was over 0.04 eV lower with no O–O or metal–metal bond. A wider search can still find lower ones. A sputtered or ALD film isn't made so, and its structure may differ.", "known_errors": "At 34 sites r²SCAN's search was repeated with twice the effort and another seed. Of their 50 lowest barriers, 37 stayed within 0.05 eV. The rest moved by a median of 24%, and three several-fold, mostly as the defect began in another form. At the full cutoff and with opposite finite differences, 12 hops' r²SCAN prefactors moved by 0.08 of a decade (root mean square; 20%), but the harmonic approximation itself wasn't tested. Converged again in cells eight times as large, in r²SCAN at the lower cutoff, 61 barriers moved by 0.10 eV (root mean square; 12% of their mean), and most where the defect rearranges the film widely. Nine more had saddles whose filled level lay over r²SCAN's conduction edge or within 0.3 eV of it, and at least four of those ionised. Even with their electrons kept at the defect, the nine fell by 25% on average (17% in HSE06 at those structures), and two by over 75%. At the same structures, 31 r²SCAN barriers differed in VASP by 0.05 eV (root mean square; 6%). Against the RPA at the same structures, 36 barriers of defects with H were on average 12% lower in r²SCAN, and 7 to 8% in HSE06 and DD-PBE0, while HISS's scattered by 12%. For 24 of bare vacancies, the root mean square difference was 5% in HSE06 and DD-PBE0, 10% in r²SCAN and 14% in HISS. ", "lab_check": "We found no measured barrier or rate that is known to be this defect's, so these values are unchecked. Models of films' anneals and transistors' drift that were built on like calculations have missed their tests against measurements.", "cell": {"atoms": "In28 Ga14 Zn28 O91", "side_Å": 12.74, "film's_density_g/cm³": 6.03}, "site": "cell 1, site 73 (InGaZn), an O that was chosen at random, apart from its cell's others", "charges": [{"charge": "+2", "start": {"vacant_O_site_in_the_perfect_film,_which_isn't_the_chosen_one": {"its_metals_(and_how_many_O_each_has)": "Ga at 1.80 Å (4 O), Zn at 1.97 Å (5 O), Zn at 2.01 Å (5 O), Zn at 2.06 Å (4 O)", "Bader_charge_e": -1.3, "electron's_potential_energy_over_the_mean_at_O_eV": 0.09}}, "search": "24 relaxations at neighbouring places, 50 NEBs and 67 saddles, after pooling with another search in this cell", "hops": [{"hop": "the vacancy moves", "saddles_on_the_way": 4, "at_the_highest": "a rearrangement on the way", "film's_change": {"furthest_move": "O by 1.87 Å", "move_over_0.5_Å": "5 O, 1 Ga and 1 Zn", "bonds_broken": "2 In–O, 1 Ga–O and 1 Zn–O", "bonds_made": "1 In–O, 1 Ga–O and 3 Zn–O"}, "saddle": {"its_unstable_mode_moves_most": "O", "moving_O's_metals": "Ga at 1.80 Å (4 O), Zn at 1.94 Å (4 O), Zn at 2.39 Å (4 O), In at 2.59 Å (6 O)", "atoms_within_3.5_Å_of_the_moving_O_xyz": "O 0.00 0.00 0.00; Ga -1.49 -0.09 1.00; Zn 0.25 1.24 -1.47; Zn 1.07 1.74 1.23; In 0.17 -2.32 -1.14; O 1.91 1.69 -0.57; O -1.13 -1.44 2.20; O -1.78 -1.54 -1.72; O 2.09 -1.58 -1.33; O -1.75 1.50 1.98; O -3.20 -0.12 0.35; O 0.56 0.40 -3.24; In 3.24 0.15 -0.96; O -0.72 2.89 -1.81", "imaginary_wavenumber_cm⁻¹": 120}, "end": {"metals_about_the_emptied_site": "In2Ga2"}, "end_over_the_start_eV": {"r²SCAN": 0.52, "HSE06": 0.44, "DD-PBE0": 0.43, "HISS": 0.4, "HSE06, relaxed": 0.45}, "barrier_eV": {"r²SCAN": 0.73, "HSE06": 0.74, "DD-PBE0": 0.75, "HISS": 0.83, "HSE06, relaxed": 0.74}, "barrier's_range_across_methods": {"eV": 0.1, "percent_of_their_mean": 13}, "zero-point_change_eV": -0.03, "rates": {"100 °C": {"prefactor_THz": 9.5, "log10_of_the_rate_per_second": {"r²SCAN": 3.2, "HSE06": 3.0, "DD-PBE0": 2.8, "HISS": 1.8, "HSE06, relaxed": 2.9}, "range_in_decades": 1.4}, "250 °C": {"prefactor_THz": 8.7, "log10_of_the_rate_per_second": {"r²SCAN": 5.9, "HSE06": 5.8, "DD-PBE0": 5.7, "HISS": 5.0, "HSE06, relaxed": 5.8}, "range_in_decades": 1.0}, "400 °C": {"prefactor_THz": 8.3, "log10_of_the_rate_per_second": {"r²SCAN": 7.5, "HSE06": 7.4, "DD-PBE0": 7.3, "HISS": 6.7, "HSE06, relaxed": 7.3}, "range_in_decades": 0.8}}}, {"hop": "the vacancy moves", "saddles_on_the_way": 1, "film's_change": {"furthest_move": "O by 1.85 Å", "move_over_0.5_Å": "3 O, 1 In and 1 Ga", "bonds_broken": "1 In–O, 1 Ga–O and 2 Zn–O", "bonds_made": "2 In–O and 3 Ga–O"}, "saddle": {"its_unstable_mode_moves_most": "In", "moving_O's_metals": "Zn at 1.92 Å (4 O), Zn at 1.93 Å (4 O), Ga at 2.06 Å (5 O)", "atoms_within_3.5_Å_of_the_moving_O_xyz": "O 0.00 0.00 0.00; Zn -0.68 0.33 -1.77; Zn 0.42 1.25 1.41; Ga -1.81 -0.84 0.51; In 2.33 -0.95 -0.96; O -1.79 -1.46 -1.45; O -2.42 0.62 1.59; O -1.33 -2.15 1.69; O 1.16 -2.53 -1.43; O -0.42 3.01 1.16; O 1.46 0.39 2.89; O -1.46 2.11 -2.04; O 3.21 -0.63 0.77; O 2.27 2.31 1.06; Zn -1.78 2.97 -0.18; O -0.09 -0.34 -3.46", "imaginary_wavenumber_cm⁻¹": 98}, "end": {"metals_about_the_emptied_site": "InZn3"}, "end_over_the_start_eV": {"r²SCAN": 1.01, "HSE06": 1.1, "DD-PBE0": 1.12, "HISS": 1.31, "HSE06, relaxed": 1.08}, "barrier_eV": {"r²SCAN": 1.38, "HSE06": 1.58, "DD-PBE0": 1.62, "HISS": 1.96, "HSE06, relaxed": 1.58}, "barrier's_range_across_methods": {"eV": 0.59, "percent_of_their_mean": 36}, "zero-point_change_eV": -0.11, "rates": {"100 °C": {"prefactor_THz": 1000.0, "log10_of_the_rate_per_second": {"r²SCAN": -3.6, "HSE06": -6.4, "DD-PBE0": -6.9, "HISS": -11.5, "HSE06, relaxed": -6.4}, "range_in_decades": 7.9}, "250 °C": {"prefactor_THz": 690.0, "log10_of_the_rate_per_second": {"r²SCAN": 1.6, "HSE06": -0.4, "DD-PBE0": -0.8, "HISS": -4.1, "HSE06, relaxed": -0.4}, "range_in_decades": 5.7}, "400 °C": {"prefactor_THz": 580.0, "log10_of_the_rate_per_second": {"r²SCAN": 4.5, "HSE06": 2.9, "DD-PBE0": 2.6, "HISS": 0.1, "HSE06, relaxed": 2.9}, "range_in_decades": 4.4}}}, {"hop": "the vacancy moves", "saddles_on_the_way": 2, "film's_change": {"furthest_move": "O by 2.08 Å", "move_over_0.5_Å": "2 O, 2 Zn and 1 Ga", "bonds_broken": "1 In–O, 1 Ga–O and 2 Zn–O", "bonds_made": "1 In–O, 2 Ga–O and 2 Zn–O"}, "saddle": {"its_unstable_mode_moves_most": "O", "moving_O's_metals": "Zn at 1.84 Å (4 O), In at 2.10 Å (4 O)", "atoms_within_3.5_Å_of_the_moving_O_xyz": "O 0.00 0.00 0.00; Zn 0.51 1.41 -1.06; In -1.43 0.87 1.28; Ga -2.17 -0.81 -1.15; Zn 2.12 -1.61 0.16; O -1.05 -0.75 2.50; O -2.69 0.79 -0.37; O -1.99 -2.05 0.17; Ga -0.69 -2.45 1.41; O 1.14 -2.15 1.65; O 0.94 0.97 -2.94; O -0.58 3.14 -0.87; O -1.45 -1.04 -2.82; O 3.06 -0.70 -1.20; In 0.97 -0.69 3.23; O 2.18 2.50 -0.99", "imaginary_wavenumber_cm⁻¹": 122}, "end": {"metals_about_the_emptied_site": "InGaZn2"}, "end_over_the_start_eV": {"r²SCAN": 1.09, "HSE06": 1.14, "DD-PBE0": 1.15, "HISS": 1.24, "HSE06, relaxed": 1.13}, "barrier_eV": {"r²SCAN": 1.5, "HSE06": 1.49, "DD-PBE0": 1.49, "HISS": 1.52, "HSE06, relaxed": 1.48}, "barrier's_range_across_methods": {"eV": 0.04, "percent_of_their_mean": 3}, "zero-point_change_eV": 0.03, "rates": {"100 °C": {"prefactor_THz": 7.6, "log10_of_the_rate_per_second": {"r²SCAN": -7.3, "HSE06": -7.2, "DD-PBE0": -7.3, "HISS": -7.7, "HSE06, relaxed": -7.1}, "range_in_decades": 0.5}, "250 °C": {"prefactor_THz": 9.2, "log10_of_the_rate_per_second": {"r²SCAN": -1.4, "HSE06": -1.4, "DD-PBE0": -1.4, "HISS": -1.7, "HSE06, relaxed": -1.3}, "range_in_decades": 0.4}, "400 °C": {"prefactor_THz": 10.0, "log10_of_the_rate_per_second": {"r²SCAN": 1.8, "HSE06": 1.9, "DD-PBE0": 1.8, "HISS": 1.6, "HSE06, relaxed": 1.9}, "range_in_decades": 0.3}}}]}, {"charge": "0", "start": {"vacant_O_site_in_the_perfect_film": {"its_metals_(and_how_many_O_each_has)": "Zn at 1.90 Å (4 O), Ga at 1.96 Å (5 O), In at 2.08 Å (5 O)", "Bader_charge_e": -1.29, "electron's_potential_energy_over_the_mean_at_O_eV": 0.22}, "trapped_electrons": {"of_the_highest_filled_level": "Zn with 3 O has 21% (and gains 0.50 e), In with 4 O has 15% (and gains 0.52 e), Zn with 3 O has 4% (and gains 0.07 e)", "closest_of_those_metals": "Zn–In at 2.76 Å, against 3.35 in the perfect film"}}, "search": "14 relaxations at neighbouring places, 15 NEBs and 15 saddles", "ionising": "It can give electrons to the conduction band. In r²SCAN the lowest such way found has its top 0.39 eV over the start. That is only an upper bound, and has no rate, since the band lies well over its true edge at this k-point. That way is lower than any hop that was found at this charge, so in r²SCAN it would probably ionise first.", "hops": [{"hop": "the vacancy moves", "saddles_on_the_way": 1, "film's_change": {"furthest_move": "O by 3.56 Å", "move_over_0.5_Å": "1 O, 3 In and 1 Ga", "bonds_broken": "4 In–O and 1 Ga–O", "bonds_made": "1 In–O, 2 Ga–O and 1 Zn–O"}, "saddle": {"its_unstable_mode_moves_most": "O", "moving_O's_metals": "Zn at 1.98 Å (4 O), In at 2.04 Å (4 O), In at 2.57 Å (4 O)", "atoms_within_3.5_Å_of_the_moving_O_xyz": "O 0.00 0.00 0.00; Zn -1.54 -0.59 1.08; In -0.57 -0.59 -1.87; In 1.79 1.64 -0.85; O -2.05 0.95 -1.76; O 0.42 -2.41 -1.56; O -1.78 1.08 2.04; O 2.39 -1.36 1.21; O -0.76 -1.34 2.69; In 2.38 -1.93 -0.86; Ga -2.33 2.41 0.94; Ga -0.61 0.55 3.39", "imaginary_wavenumber_cm⁻¹": 168}, "end": {"trapped_electrons": {"of_the_highest_filled_level": "In with 3 O has 21% (and gains 0.74 e), In with 4 O has 13% (and gains 0.41 e)", "closest_of_those_metals": "In–In at 2.93 Å, against 4.10 in the perfect film"}, "metals_about_the_emptied_site": "In4"}, "end_over_the_start_eV": {"r²SCAN": -0.42, "HSE06": -0.6, "DD-PBE0": -0.62, "HISS": -0.77, "HSE06, relaxed": -0.6}, "barrier_eV": {"r²SCAN": 2.88, "HSE06": 3.06, "DD-PBE0": 3.14, "HISS": 3.52, "HSE06, relaxed": 3.0}, "barrier's_range_across_methods": {"eV": 0.65, "percent_of_their_mean": 21}, "zero-point_change_eV": -0.05, "rates": {"100 °C": {"prefactor_THz": 350.0, "log10_of_the_rate_per_second": {"HSE06": -26.7, "DD-PBE0": -27.9, "HISS": -33.0, "HSE06, relaxed": -26.0}, "range_in_decades": 7.1}, "250 °C": {"prefactor_THz": 310.0, "log10_of_the_rate_per_second": {"HSE06": -14.9, "DD-PBE0": -15.8, "HISS": -19.5, "HSE06, relaxed": -14.4}, "range_in_decades": 5.0}, "400 °C": {"prefactor_THz": 290.0, "log10_of_the_rate_per_second": {"HSE06": -8.4, "DD-PBE0": -9.0, "HISS": -11.9, "HSE06, relaxed": -8.0}, "range_in_decades": 3.9}}, "notes": ["At the saddle, in r²SCAN, the highest filled level lies over the conduction edge or within 0.3 eV of it, so in a larger cell the band may take its electrons."]}]}], "note_on_the_runs": "A run of rough relaxations has up to four, with the time of all and the steps of the longest.", "run_times": ["rough r²SCAN relaxations of a search, in our DFT code, 15 runs (160 atoms): 101 to 422 s each on 8 vCPUs (AMD EPYC).", "rough r²SCAN bands, with their saddles and descents, in our DFT code, 65 runs (160 atoms): 98 to 1,751 s each on 8 vCPUs (AMD EPYC, Intel Xeon).", "a rough r²SCAN saddle and its descents, in our DFT code, 4 runs (160 atoms): 221 to 367 s each on 4 vCPUs (AMD EPYC, AMD EPYC 9755, Intel Xeon).", "r²SCAN saddle search and single point, in our DFT code, 5 runs (160 atoms): 180 to 512 s each on 8 vCPUs (AMD EPYC, AMD EPYC 9755).", "single points in HSE06, DD-PBE0, HISS, with the search for lower states, in our DFT code, 2 runs (160 atoms): 37 to 39 s each on one H100.", "HSE06 saddle search and single point, in our DFT code (160 atoms): 29 s on one H100.", "r²SCAN relaxation and single point, in our DFT code, 4 runs (160 atoms): 145 to 255 s each on 8 vCPUs (AMD EPYC, AMD EPYC 9755).", "HSE06 relaxation and single point, in our DFT code (160 atoms): 21 s on one H100.", "the whole cell's rough r²SCAN force constants, by finite differences, in our DFT code, 5 runs (160 atoms): 139 to 191 s each on one H200.", "the whole cell's rough r²SCAN force constants, by finite differences, in our DFT code, 4 runs (160 atoms): 153 to 178 s each on one H100.", "single points in HSE06, DD-PBE0, HISS, with the search for lower states, in our DFT code, 6 runs (160 atoms): 35 to 93 s each on one H200.", "HSE06 saddle search and single point, in our DFT code, 3 runs (160 atoms): 26 to 35 s each on one H200.", "HSE06 relaxation and single point, in our DFT code, 3 runs (160 atoms): 20 to 23 s each on one H200.", "single points in r²SCAN, HSE06, DD-PBE0, HISS, with the search for lower states, in our DFT code, 4 runs (160 atoms): 39 to 47 s each on one H100."]}